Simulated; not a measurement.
{"formula": "Ti2AuGa3", "space_group": "Imm2", "property": "orbital make-up of the electronic states", "method": {"name": "r²SCAN, with Löwdin's projections of the states", "program": "our DFT code", "known_error": "In our tests on 61 crystals, our DFT code and VASP agreed within 0.05 eV on a centre and 1 point on a share nine times in ten, but another choice of orbitals often changes a share by 10 to 60% of itself, and typically moves a centre by 0.1 eV, or by 0.3 for an early metal's d and 0.7 for a metal's p."}, "notes": ["Our DFT code projects the states on free atoms' orbitals, made orthogonal by Löwdin's method, and our own script averages over energy, so counts and shares are approximate.", "A shell's centre is the mean energy of the middle 80% of its filled states, over all its element's atoms, and its marks are the means around their 10% and 90% points. Its count includes its share of the bonds, so a formally empty shell has one too.", "Energies are from the Fermi level, and states are counted down to −12 eV, or −17 for Ti 3d, Ga 4s and Ga 4p. A shell may have gaps between its marks, so its centre is a mean and needn't be a level. Weight in a distant band can pull a mark far out, and the centre too.", "Densities of states are of both spins, and are converged to about 5%, except beside narrow peaks and in dips. Those at the Fermi level are averaged over about 0.1 eV, so beside a steep edge they take in its tail.", "The rest of the states lies in shells that aren't named, such as most elements' outer s, or in no orbital, as between the atoms. Most metals' empty p shells aren't projected on, so their neighbours' counts and shares take in part of that weight.", "These states are calculated without spin–orbit coupling, which would split Au 5d."], "structure": {"cell": {"a": 4.337, "b": 5.881, "c": 7.464}, "sites": [["Ti", "4d", 0, 0.2471, 0], ["Au", "2a", 0, 0, 0.335], ["Ga", "2a", 0, 0, 0.6702], ["Ga", "2b", 0, 0.5, 0.3319], ["Ga", "2b", 0, 0.5, 0.6653]], "relaxed_in": "r²SCAN", "starting_structure": "a guess, made by putting other elements into a known structure and scaling its cell"}, "values": {"filled_shells": {"Ti 3d": {"electrons_per_atom": 2.9, "centre_eV": -1.76, "lower_mark_eV": -5.7, "upper_mark_eV": -0.3}, "Au 5d": {"electrons_per_atom": 9.5, "centre_eV": -5.93, "lower_mark_eV": -7.0, "upper_mark_eV": -4.2}, "Ga 4s": {"electrons_per_atom": 1.1, "centre_eV": -7.65, "lower_mark_eV": -10.5, "upper_mark_eV": -3.1}, "Ga 4p": {"electrons_per_atom": 2.5, "centre_eV": -4.07, "lower_mark_eV": -8.5, "upper_mark_eV": -1.2}}, "states_at_the_fermi_level_per_eV_per_atom": 0.31, "mean_states_per_eV_per_atom_in_ranges_from_the_fermi_level": {"−1.5 to 0 eV": 0.54, "−0.3 to 0 eV": 0.35, "0 to 0.3 eV": 0.62, "0 to 1.5 eV": 0.9}, "shares_at_the_fermi_level_percent": {"Ti 3d": 80, "Ga 4p": 11, "Au 5d": 3, "Ga 4s": 2, "the rest": 4}, "states_at_the_fermi_level_per_eV_per_atom_of_its_element": {"Ti 3d": 0.75, "Au 5d": 0.065, "Ga 4s": 0.01, "Ga 4p": 0.071}}, "ground_state": {"method": "r²SCAN", "program": "our DFT code", "energy_above_hull_meV_per_atom": 56, "magnetic_order": "none"}, "notes_on_the_results": {"notes": ["Within 1.5 eV of the Fermi level the density of states, per eV and atom and averaged over about 0.1 eV, is highest (1.20) at +0.60 eV. Within 1.5 eV of the Fermi level it is lowest (0.28) at −0.05 eV.", "The remaining notes are on the crystal's structure and ground state.", "The crystal's relaxation began in space group Cm with 6 atoms in the primitive cell, and ended within 0.03 Å of the higher symmetry of space group Imm2."]}, "run_times": {"this_property": ["Our DFT code, r²SCAN single point with density of states (6 atoms, 10×10×10 k-mesh, 18×18×18 k-mesh for the density of states): 65 s on 16 vCPUs (AMD EPYC)."]}}